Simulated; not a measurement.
{"series": "Single impacts of H at 25 eV on Si(100)-(2×1), with one Cl on each dimer atom, along the normal", "what_changes": "the aim", "about": "These values are gathered from the members' own records, and the series may have further members that aren't given here. A pair of members is compared in the methods that have both. The methods disagree on it if two put it in opposite orders, each by more than any stated margin, and it's otherwise too close to tell if one is within that margin. Signs are counted likewise. A percentage is null where the mean size is within the margin. Agreement between methods doesn't show that they're right.", "quantities": [{"quantity": "the greatest kinetic energy of any of the slab's atoms, in eV", "methods_and_checks": ["Each value is from one trajectory of a neutral atom into a slab at rest, by Born–Oppenheimer dynamics in VASP in the functional that is named. It hasn't been checked against measurements."], "members": [{"member": "a point 0.1 Å from the highest Si atom", "note": "Its own record lists a doubt.", "r²SCAN": 1.48}, {"member": "point 1 of an evenly scattered sequence", "note": "Its own record lists a doubt.", "r²SCAN": 3.2}]}, {"quantity": "the potential energy at the step with the greatest force on the projectile, in eV", "methods_and_checks": ["Single points in VASP on structures from one r²SCAN trajectory for each member, counted from the slab at rest and the projectile far away. All the methods share those structures, and what an impact leaves is partly chance, so their agreement doesn't make a jump between members a trend. No such energy has been checked against a measurement."], "members": [{"member": "a point 0.1 Å from the highest Si atom", "note": "Its own record lists a doubt.", "r²SCAN": 14.46, "r²SCAN+rVV10": 14.43, "PBEsol": 14.25, "RPBE": 14.63}, {"member": "point 1 of an evenly scattered sequence", "note": "Its own record lists a doubt.", "r²SCAN": 23.08, "r²SCAN+rVV10": 23.06, "PBEsol": 22.91, "RPBE": 23.28}], "agreement": {"margin": 0.2, "all methods": {"on_each_member's_sign": {"agree": 2, "disagree": 0}, "on_each_pair's_order": {"agree": 1, "disagree": 0}}, "r²SCAN+rVV10 against r²SCAN": {"on_each_member's_sign": {"agree": 2, "disagree": 0}, "on_each_pair's_order": {"agree": 1, "disagree": 0}, "mean_difference": -0.025, "mean_absolute_difference_as_percent_of_the_mean_size": 0.1, "mean_absolute_difference_in_changes_between_members_as_percent_of_their_mean_size": 0.1}, "PBEsol against r²SCAN": {"on_each_member's_sign": {"agree": 2, "disagree": 0}, "on_each_pair's_order": {"agree": 1, "disagree": 0}, "mean_difference": -0.19, "mean_absolute_difference_as_percent_of_the_mean_size": 1.0, "mean_absolute_difference_in_changes_between_members_as_percent_of_their_mean_size": 0.5}, "RPBE against r²SCAN": {"on_each_member's_sign": {"agree": 2, "disagree": 0}, "on_each_pair's_order": {"agree": 1, "disagree": 0}, "mean_difference": 0.185, "mean_absolute_difference_as_percent_of_the_mean_size": 1.0, "mean_absolute_difference_in_changes_between_members_as_percent_of_their_mean_size": 0.3}}}]}